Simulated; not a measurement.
{"series": "Single impacts of Ar at 35 eV on Si(100)-(2×1), with one Cl on each dimer atom, along the normal", "what_changes": "the aim", "about": "These values are gathered from the members' own records, and the series may have further members that aren't given here. A pair of members is compared in the methods that have both. The methods disagree on it if two put it in opposite orders, each by more than any stated margin, and it's otherwise too close to tell if one is within that margin. Signs are counted likewise. A percentage is null where the mean size is within the margin. Agreement between methods doesn't show that they're right.", "quantities": [{"quantity": "the share of its energy that the projectile takes away, in %", "methods_and_checks": ["Each value is from one trajectory of a neutral atom into a slab at rest, by Born–Oppenheimer dynamics in VASP in the functional that is named. It hasn't been checked against measurements. The periodic cells are small, which can change what leaves and the damage. Such cells were tested against much larger ones with Ar, on a learned potential. Where either cell lost an atom off its top, both lost as many in about 70%. The counts of broken bonds differed by 28% of their mean. Bonds are judged by distance."], "members": [{"member": "a point 0.1 Å from the highest Si atom", "note": "In r²SCAN: The Ar is reflected, and keeps 1.31 eV (3.8% of its energy). Nothing else leaves within 554 fs. Once relaxed, atoms of the slab that have moved by over 1 Å: 2 Cl (the deepest began 1.9 Å above the host's top), of which 1 took a like atom's place. The furthest move is 8.94 Å. Bonds between its remaining atoms that are broken: 2 Si–Cl and 1 Si–Si. New ones: 3 Si–Cl (2.06 to 2.15 Å). Its own record lists a doubt.", "r²SCAN": 3.8}, {"member": "a point 0.1 Å from the highest atom, which is Cl", "note": "In r²SCAN: The Ar is reflected, and keeps 0.48 eV (1.4% of its energy). Nothing else leaves within 534 fs. Once relaxed, atoms of the slab that have moved by over 1 Å: 4 Si and 1 Cl (the deepest began 4.0 Å beneath the host's top), of which 2 took a like atom's place. The furthest move is 4.95 Å. Bonds between its remaining atoms that are broken: 7 Si–Si and 1 Si–Cl. New ones: 11 Si–Si and 2 Si–Cl (2.17 to 2.59 Å). Its own record lists a doubt.", "r²SCAN": 1.4}, {"member": "a point 0.1 Å from the middle of the widest gap between the top atoms", "note": "In r²SCAN: The Ar hasn't left by the end, when it's 3.2 Å beneath the host's top, with 0.0 eV of kinetic energy. Knocked out through the back: Si. The impact reaches the slab's back, so the slab wasn't relaxed. Its own record lists a doubt.", "r²SCAN": 0.0}, {"member": "point 1 of an evenly scattered sequence", "note": "In r²SCAN: The Ar hasn't left by the end, when it's 3.2 Å beneath the host's top, with 0.0 eV of kinetic energy. Knocked out through the back: Si. The impact reaches the slab's back, so the slab wasn't relaxed. Its own record lists a doubt.", "r²SCAN": 0.0}]}, {"quantity": "the projectile's greatest depth beneath the host's highest atom, in Å", "methods_and_checks": ["Each value is from one trajectory of a neutral atom into a slab at rest, by Born–Oppenheimer dynamics in VASP in the functional that is named. It hasn't been checked against measurements."], "members": [{"member": "a point 0.1 Å from the highest Si atom", "note": "Its own record lists a doubt.", "r²SCAN": -1.26}, {"member": "a point 0.1 Å from the highest atom, which is Cl", "note": "Its own record lists a doubt.", "r²SCAN": -2.96}, {"member": "a point 0.1 Å from the middle of the widest gap between the top atoms", "note": "Its own record lists a doubt.", "r²SCAN": 4.1}, {"member": "point 1 of an evenly scattered sequence", "note": "Its own record lists a doubt.", "r²SCAN": 4.12}]}, {"quantity": "the greatest kinetic energy of any of the slab's atoms, in eV", "methods_and_checks": ["Each value is from one trajectory of a neutral atom into a slab at rest, by Born–Oppenheimer dynamics in VASP in the functional that is named. It hasn't been checked against measurements."], "members": [{"member": "a point 0.1 Å from the highest Si atom", "note": "Its own record lists a doubt.", "r²SCAN": 20.71}, {"member": "a point 0.1 Å from the highest atom, which is Cl", "note": "Its own record lists a doubt.", "r²SCAN": 18.67}, {"member": "a point 0.1 Å from the middle of the widest gap between the top atoms", "note": "Its own record lists a doubt.", "r²SCAN": 21.79}, {"member": "point 1 of an evenly scattered sequence", "note": "Its own record lists a doubt.", "r²SCAN": 21.81}]}, {"quantity": "the potential energy at the step with the greatest force on the projectile, in eV", "methods_and_checks": ["Single points in VASP on structures from one r²SCAN trajectory for each member, counted from the slab at rest and the projectile far away. All the methods share those structures, and what an impact leaves is partly chance, so their agreement doesn't make a jump between members a trend. No such energy has been checked against a measurement."], "members": [{"member": "a point 0.1 Å from the highest Si atom", "note": "Its own record lists a doubt.", "r²SCAN": 14.34, "r²SCAN+rVV10": 14.2, "PBEsol": 13.43, "RPBE": 14.39}, {"member": "a point 0.1 Å from the highest atom, which is Cl", "note": "Its own record lists a doubt.", "r²SCAN": 18.8, "r²SCAN+rVV10": 18.69, "PBEsol": 17.86, "RPBE": 18.8}, {"member": "a point 0.1 Å from the middle of the widest gap between the top atoms", "note": "Its own record lists a doubt.", "r²SCAN": 18.23, "r²SCAN+rVV10": 18.04, "PBEsol": 17.28, "RPBE": 18.8}, {"member": "point 1 of an evenly scattered sequence", "note": "Its own record lists a doubt.", "r²SCAN": 18.18, "r²SCAN+rVV10": 17.99, "PBEsol": 17.23, "RPBE": 18.76}], "agreement": {"margin": 0.2, "all methods": {"on_each_member's_sign": {"agree": 4, "disagree": 0}, "on_each_pair's_order": {"agree": 3, "disagree": 0, "too_close_to_tell": 3}}, "r²SCAN+rVV10 against r²SCAN": {"on_each_member's_sign": {"agree": 4, "disagree": 0}, "on_each_pair's_order": {"agree": 5, "disagree": 0, "too_close_to_tell": 1}, "mean_difference": -0.158, "mean_absolute_difference_as_percent_of_the_mean_size": 0.9, "mean_absolute_difference_in_changes_between_members_as_percent_of_their_mean_size": 2.2}, "PBEsol against r²SCAN": {"on_each_member's_sign": {"agree": 4, "disagree": 0}, "on_each_pair's_order": {"agree": 5, "disagree": 0, "too_close_to_tell": 1}, "mean_difference": -0.938, "mean_absolute_difference_as_percent_of_the_mean_size": 5.4, "mean_absolute_difference_in_changes_between_members_as_percent_of_their_mean_size": 1.0}, "RPBE against r²SCAN": {"on_each_member's_sign": {"agree": 4, "disagree": 0}, "on_each_pair's_order": {"agree": 3, "disagree": 0, "too_close_to_tell": 3}, "mean_difference": 0.3, "mean_absolute_difference_as_percent_of_the_mean_size": 1.7, "mean_absolute_difference_in_changes_between_members_as_percent_of_their_mean_size": 16.8}}}, {"quantity": "the lasting energy of the relaxed slab and of all that left it, in eV", "methods_and_checks": ["Single points in VASP on structures from one r²SCAN trajectory for each member, counted from the slab at rest and the projectile far away. All the methods share those structures, and what an impact leaves is partly chance, so their agreement doesn't make a jump between members a trend. No such energy has been checked against a measurement. The periodic cells are small, which can change what leaves and the damage. Such cells were tested against much larger ones with Ar, on a learned potential. Where either cell lost an atom off its top, both lost as many in about 70%. The counts of broken bonds differed by 28% of their mean. Bonds are judged by distance."], "members": [{"member": "a point 0.1 Å from the highest Si atom", "note": "One k-point couples the damage to its periodic images, so each method's value includes +0.24 eV, by which a shifted 2×2 mesh changes r²SCAN's on the same structures. Its own record lists a doubt.", "r²SCAN": 5.05, "r²SCAN+rVV10": 4.95, "PBEsol": 4.24, "RPBE": 4.93}, {"member": "a point 0.1 Å from the highest atom, which is Cl", "note": "One k-point couples the damage to its periodic images, so each method's value includes +0.75 eV, by which a shifted 2×2 mesh changes r²SCAN's on the same structures. Its own record lists a doubt.", "r²SCAN": 9.83, "r²SCAN+rVV10": 9.66, "PBEsol": 8.0, "RPBE": 9.26}, {"member": "a point 0.1 Å from the middle of the widest gap between the top atoms", "note": "The impact reaches the slab's back, so the slab wasn't relaxed. Its own record lists a doubt."}, {"member": "point 1 of an evenly scattered sequence", "note": "The impact reaches the slab's back, so the slab wasn't relaxed. Its own record lists a doubt."}], "agreement": {"margin": 0.3, "all methods": {"on_each_member's_sign": {"agree": 2, "disagree": 0}, "on_each_pair's_order": {"agree": 1, "disagree": 0}}, "r²SCAN+rVV10 against r²SCAN": {"on_each_member's_sign": {"agree": 2, "disagree": 0}, "on_each_pair's_order": {"agree": 1, "disagree": 0}, "mean_difference": -0.135, "mean_absolute_difference_as_percent_of_the_mean_size": 1.8, "mean_absolute_difference_in_changes_between_members_as_percent_of_their_mean_size": 1.5}, "PBEsol against r²SCAN": {"on_each_member's_sign": {"agree": 2, "disagree": 0}, "on_each_pair's_order": {"agree": 1, "disagree": 0}, "mean_difference": -1.32, "mean_absolute_difference_as_percent_of_the_mean_size": 17.7, "mean_absolute_difference_in_changes_between_members_as_percent_of_their_mean_size": 21.3}, "RPBE against r²SCAN": {"on_each_member's_sign": {"agree": 2, "disagree": 0}, "on_each_pair's_order": {"agree": 1, "disagree": 0}, "mean_difference": -0.345, "mean_absolute_difference_as_percent_of_the_mean_size": 4.6, "mean_absolute_difference_in_changes_between_members_as_percent_of_their_mean_size": 9.4}}}]}